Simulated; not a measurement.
{"formula": "RbLu(NH2)4", "space_group": "C2/c", "property": "orbital make-up of the electronic states", "method": {"name": "r²SCAN, with Löwdin's projections of the states", "program": "our DFT code", "known_error": "In our tests on 61 crystals, our DFT code and VASP agreed within 0.05 eV on a centre and 1 point on a share nine times in ten, but another choice of orbitals often changes a share by 10 to 60% of itself, and typically moves a centre by 0.1 eV, or by 0.3 for an early metal's d and 0.7 for a metal's p."}, "notes": ["Our DFT code projects the states on free atoms' orbitals, made orthogonal by Löwdin's method, and our own script averages over energy, so counts and shares are approximate.", "A shell's centre is the mean energy of the middle 80% of its filled states, over all its element's atoms, and its marks are the means around their 10% and 90% points. Its count includes its share of the bonds, so a formally empty shell has one too.", "What a shell has below the lowest energy that is counted, as in the 2s bands of N, O and F, is left out, so its count can be short.", "Energies are from the valence-band top, and states are counted down to −12 eV, or −17 for Rb 4p. A shell may have gaps between its marks, so its centre is a mean and needn't be a level. Weight in a distant band can pull a mark far out, and the centre too.", "The shares of the highest filled and the lowest empty state are means over any states that are degenerate with them. Those within 0.3 eV can differ, since a flatter band nearby can outweigh that state.", "The d shell of Lu is wide enough to take in part of the neighbours' states, so its weight in the filled states can be too high.", "r²SCAN puts Lu's filled 4f levels too high, so their centre is too shallow, and their share of the highest filled states can be too high.", "These states are calculated without spin–orbit coupling, which would split Lu 4f and Rb 4p.", "The remaining notes are on the crystal's structure and ground state.", "The gap in r²SCAN is typically 20 to 30% too narrow, by our tests."], "caution": "Some of these results are doubtful; see the notes after them.", "structure": {"cell": {"a": 7.188, "b": 17.034, "c": 5.752, "beta": 116.16}, "sites": [["Rb", "4e", 0, 0.1931, 0.25], ["Lu", "4e", 0, 0.4361, 0.25], ["N", "8f", 0.201, 0.458, 0.6919], ["N", "8f", 0.2036, 0.3421, 0.1875], ["H", "8f", 0.1467, 0.313, 0.0148], ["H", "8f", 0.1527, 0.0201, 0.2403], ["H", "8f", 0.1542, 0.1397, 0.7891], ["H", "8f", 0.2039, 0.4209, 0.8328]], "relaxed_in": "r²SCAN", "starting_structure": "a guess, made by putting other elements into another crystal's structure, and relaxing or resizing it with learned potentials"}, "values": {"filled_shells": {"Rb 4p": {"electrons_per_atom": 6.0, "centre_eV": -10.09, "lower_mark_eV": -10.2, "upper_mark_eV": -9.9}, "Lu 5d": {"electrons_per_atom": 1.2, "centre_eV": -2.4, "lower_mark_eV": -5.3, "upper_mark_eV": -0.4}, "Lu 4f": {"electrons_per_atom": 14.0, "centre_eV": -2.07, "lower_mark_eV": -2.4, "upper_mark_eV": -1.8}, "N 2p": {"electrons_per_atom": 4.4, "centre_eV": -2.82, "lower_mark_eV": -6.2, "upper_mark_eV": -0.2}, "H 1s": {"electrons_per_atom": 0.4, "centre_eV": -5.66, "lower_mark_eV": -6.5, "upper_mark_eV": -3.0}}, "shares_within_0.3_eV_of_the_valence_band_top_percent": {"N 2p": 87, "Lu 4f": 4, "Lu 5d": 4, "the rest": 4}, "shares_within_0.3_eV_of_the_conduction_band_bottom_percent": {"H 1s": 18, "N 2p": 7, "the rest": 75}, "shares_of_the_highest_filled_state_percent": {"N 2p": 86, "Lu 5d": 6, "Lu 4f": 4, "the rest": 3}, "shares_of_the_lowest_empty_state_percent": {"H 1s": 17, "N 2p": 5, "the rest": 78}}, "ground_state": {"method": "r²SCAN", "program": "our DFT code", "energy_above_hull_meV_per_atom": 0, "magnetic_order": "none"}, "notes_on_the_results": {"notes": ["The highest energy at which Rb 4p holds most of the states is −9.87 eV, and the next band begins 3.20 eV above that.", "The rest of the states lies in shells that aren't named, such as most elements' outer s, or in no orbital, as between the atoms. At the conduction-band bottom it is so large that the named shells are a poor description. Most metals' empty p shells aren't projected on, so their neighbours' counts and shares take in part of that weight."]}, "run_times": {"this_property": ["Our DFT code, r²SCAN single point with density of states (28 atoms, 5×5×5 k-mesh, 11×11×11 k-mesh for the density of states): 89 s on 16 vCPUs (Intel Xeon)."]}}